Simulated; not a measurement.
{"series": "The wires of ScAl (CsCl type) along [111]", "what_changes": "the diameter, and with it the cross-section's shape and any surplus element", "about": "These values are gathered from the members' own records, and the series may have further members that aren't given here. A pair of members is compared in the methods that have both. The methods disagree on it if two put it in opposite orders, each by more than any stated margin, and it's otherwise too close to tell if one is within that margin. Signs are counted likewise. A percentage is null where the mean size is within the margin. Agreement between methods doesn't show that they're right.", "quantities": [{"quantity": "the ballistic conductance per area along [111], in 1/(fΩ m²)", "methods_and_checks": ["Plane-wave DFT in VASP, for perfect, free-standing cuts through the crystal, relaxed in r²SCAN in their shortest repeat, and scaled to each other method's lattice. Sizes are nominal. The ballistic conductance counts the open channels at 300 K, and isn't a resistivity. It hasn't been checked against measurements."], "members": [{"member": "0.58 nm, of Al4Sc4", "note": "An atom moved by 0.7 Å from the ideal cut, so this has partly rebuilt itself, and may no longer have the named faces or the crystal's packing. It has moments in r²SCAN, unlike the bulk in these runs. r²SCAN tends to overestimate a metal's moments, so they may be too large or spurious. In RPBE the conductance changes by over half within 0.1 eV of the chemical potential, so a small error in the levels would move it much.", "r²SCAN": 0.333, "PBEsol": 0.553, "RPBE": 0.403}, {"member": "0.77 nm, of Al7Sc7", "note": "An atom moved by 0.7 Å from the ideal cut, so this has partly rebuilt itself, and may no longer have the named faces or the crystal's packing. It has moments in r²SCAN, unlike the bulk in these runs. r²SCAN tends to overestimate a metal's moments, so they may be too large or spurious. In r²SCAN, PBEsol and RPBE the conductance changes by over half within 0.1 eV of the chemical potential, so a small error in the levels would move it much.", "r²SCAN": 0.185, "PBEsol": 0.394, "RPBE": 0.302}, {"member": "1.00 nm, of Al12Sc12", "note": "An atom moved by 0.8 Å from the ideal cut, so this has partly rebuilt itself, and may no longer have the named faces or the crystal's packing. It has moments in r²SCAN, unlike the bulk in these runs. r²SCAN tends to overestimate a metal's moments, so they may be too large or spurious. In r²SCAN it has a gap, so only thermal carriers conduct, and their number is very unsure, as these functionals usually underestimate gaps. The work function is then counted from within that gap. In RPBE the conductance changes by over half within 0.1 eV of the chemical potential, so a small error in the levels would move it much.", "r²SCAN": 0.035, "PBEsol": 0.143, "RPBE": 0.0986}, {"member": "1.26 nm, of Al19Sc19", "note": "An atom moved by 0.8 Å from the ideal cut, so this has partly rebuilt itself, and may no longer have the named faces or the crystal's packing. It has moments in r²SCAN, unlike the bulk in these runs. r²SCAN tends to overestimate a metal's moments, so they may be too large or spurious. The methods differ by over half on the largest moment, which is part of their spread.", "r²SCAN": 0.257, "PBEsol": 0.353, "RPBE": 0.281}], "agreement": {"margin": 0.01, "all methods": {"on_each_member's_sign": {"agree": 4, "disagree": 0}, "on_each_pair's_order": {"agree": 5, "disagree": 1}}, "PBEsol against r²SCAN": {"on_each_member's_sign": {"agree": 4, "disagree": 0}, "on_each_pair's_order": {"agree": 5, "disagree": 1}, "mean_difference": 0.158, "mean_absolute_difference_as_percent_of_the_mean_size": 78.1, "mean_absolute_difference_in_changes_between_members_as_percent_of_their_mean_size": 49.0}, "RPBE against r²SCAN": {"on_each_member's_sign": {"agree": 4, "disagree": 0}, "on_each_pair's_order": {"agree": 5, "disagree": 1}, "mean_difference": 0.0687, "mean_absolute_difference_as_percent_of_the_mean_size": 33.9, "mean_absolute_difference_in_changes_between_members_as_percent_of_their_mean_size": 29.5}}}, {"quantity": "the excess energy over the bulk and any surplus element, for the nominal surface, in J/m²", "methods_and_checks": ["Plane-wave DFT in VASP, for perfect, free-standing cuts through the crystal, relaxed in r²SCAN in their shortest repeat, and scaled to each other method's lattice. Sizes are nominal. The ballistic conductance counts the open channels at 300 K, and isn't a resistivity. It hasn't been checked against measurements."], "members": [{"member": "0.58 nm, of Al4Sc4", "note": "An atom moved by 0.7 Å from the ideal cut, so this has partly rebuilt itself, and may no longer have the named faces or the crystal's packing. It has moments in r²SCAN, unlike the bulk in these runs. r²SCAN tends to overestimate a metal's moments, so they may be too large or spurious. In RPBE the conductance changes by over half within 0.1 eV of the chemical potential, so a small error in the levels would move it much.", "r²SCAN": 1.46, "PBEsol": 1.58, "RPBE": 1.26}, {"member": "0.77 nm, of Al7Sc7", "note": "An atom moved by 0.7 Å from the ideal cut, so this has partly rebuilt itself, and may no longer have the named faces or the crystal's packing. It has moments in r²SCAN, unlike the bulk in these runs. r²SCAN tends to overestimate a metal's moments, so they may be too large or spurious. In r²SCAN, PBEsol and RPBE the conductance changes by over half within 0.1 eV of the chemical potential, so a small error in the levels would move it much.", "r²SCAN": 1.51, "PBEsol": 1.6, "RPBE": 1.3}, {"member": "1.00 nm, of Al12Sc12", "note": "An atom moved by 0.8 Å from the ideal cut, so this has partly rebuilt itself, and may no longer have the named faces or the crystal's packing. It has moments in r²SCAN, unlike the bulk in these runs. r²SCAN tends to overestimate a metal's moments, so they may be too large or spurious. In r²SCAN it has a gap, so only thermal carriers conduct, and their number is very unsure, as these functionals usually underestimate gaps. The work function is then counted from within that gap. In RPBE the conductance changes by over half within 0.1 eV of the chemical potential, so a small error in the levels would move it much.", "r²SCAN": 1.46, "PBEsol": 1.57, "RPBE": 1.25}, {"member": "1.26 nm, of Al19Sc19", "note": "An atom moved by 0.8 Å from the ideal cut, so this has partly rebuilt itself, and may no longer have the named faces or the crystal's packing. It has moments in r²SCAN, unlike the bulk in these runs. r²SCAN tends to overestimate a metal's moments, so they may be too large or spurious. The methods differ by over half on the largest moment, which is part of their spread.", "r²SCAN": 1.38, "PBEsol": 1.5, "RPBE": 1.17}], "agreement": {"margin": 0.03, "all methods": {"on_each_member's_sign": {"agree": 4, "disagree": 0}, "on_each_pair's_order": {"agree": 3, "disagree": 0, "too_close_to_tell": 3}}, "PBEsol against r²SCAN": {"on_each_member's_sign": {"agree": 4, "disagree": 0}, "on_each_pair's_order": {"agree": 3, "disagree": 0, "too_close_to_tell": 3}, "mean_difference": 0.11, "mean_absolute_difference_as_percent_of_the_mean_size": 7.6, "mean_absolute_difference_in_changes_between_members_as_percent_of_their_mean_size": 25.6}, "RPBE against r²SCAN": {"on_each_member's_sign": {"agree": 4, "disagree": 0}, "on_each_pair's_order": {"agree": 5, "disagree": 0, "too_close_to_tell": 1}, "mean_difference": -0.207, "mean_absolute_difference_as_percent_of_the_mean_size": 14.3, "mean_absolute_difference_in_changes_between_members_as_percent_of_their_mean_size": 7.7}}}]}